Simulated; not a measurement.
{"material": "P6₃/mmc Nb₂AlC(10-10) on I4₁/a NbO₂(100)", "family": "metals on semiconductors and insulators", "design": {"substrate": "NbO2", "film": "Nb2AlC", "fit": 1}, "method": "One abrupt interface between two stoichiometric slabs in vacuum, at 0 K, with the film strained to the substrate. Indices are on the axes of each space group's standard setting. Each crystal was relaxed beforehand in r²SCAN+rVV10 in VASP. The learned potential PET-MAD ranked its faces and endings, and with D3 chose the arrangement, and but for magnetic metals and some other magnets set the film's thinning and inner displacements and each slab's far face, which DFT holds as they are. r²SCAN+rVV10 in our DFT code (PAW, 480 eV, dipole correction) relaxed up to 6 Å on each side of the interface, and the same atoms of each slab alone, for up to three pairs of endings. The values are those of the pair with the highest work of separation less the cost of its two cuts, which is the potential's less what the bare slabs gain in DFT. Band edges are those of the unstrained bulk crystals in HSE06, plus any spin–orbit shift from r²SCAN in VASP, lined up by the atoms' potentials in each slab's middle, and followed to the interface along any field there.", "check_against_measurements": {"summary": "The barriers were compared with published measurements on 249 pairs, whatever face was measured and with a pair's two barriers related by its measured gap, and were 0.45 eV off for electrons and 0.53 for holes (root mean square), with the largest misses on wide gaps. Their differences between two substrates under one metal beat predicting none, though for electrons only narrowly without the gaps of over 5 eV, but those between two metals on one substrate didn't: they were 0.44 eV off against 0.38, though 70% of those measured at 0.2 eV or more had the right sign. The works were compared with those of 62 pairs, mostly from liquid drops on ceramics or glass and then raised by 28% (the median by which the solid metals' calculated surface energies exceed their liquids' measured surface tensions), and were 0.76 J/m² too high on average, most of all on nitrides, SiC and diamond, and their differences were worse than predicting none (1.04 against 0.54 J/m²). The dipole is unchecked. Where two metals' barriers were calculated to differ by 0.65 eV or more, the measured difference was typically a third of that, so a ranking of metals is the calculation's, and may not hold in real contacts. The 25 electron barriers that were calculated at 0.6 eV or less, with 1.5 eV or more for holes, were 0.5 eV too low on average. About a fifth of the library was added after this comparison: most of its magnets, ordered alloys and semimetals, every crystal of over 24 atoms, and those with Pr, Nd or a noble gas. Eleven electron barriers with those metals, seven of them Cr's, were then 0.77 eV off, or 0.43 without Cr on BN, which was 2.2 eV too low. Three more were stopped unfinished.", "properties": {"electron barrier": {"bar": "missed, with an error in a change of substrate of 0.63 eV, against a bar of 0.40 and 1.31 for predicting no change", "least_change_taken_as_resolved": "0.65 eV"}, "hole barrier": {"bar": "missed, with an error in a change of substrate of 0.80 eV, against a bar of 0.40 and 1.71 for predicting no change", "least_change_taken_as_resolved": "0.8 eV"}}, "failed": {"a barrier's change between two metals on one substrate": "an error of 0.44 eV, against a bar of 0.40 and 0.38 for predicting no change", "work of separation": "an error in a change of 1.04 J/m², against a bar of 0.45 and 0.54 for predicting no change"}}, "known_limit": "Against measurements of liquid metals on crystals with a gap, this method's works of separation did worse than predicting no change. They are those of ideal, clean faces, and can be many times the measured ones, above all on diamond, SiC and nitrides. Our DFT code often warns that a k-mesh, which is shifted off Γ, lacks the crystal's symmetry. For 107 bulk crystals with that warning, the HSE06 gaps were within 0.1 eV of VASP's. Its effect on the slabs is untested.", "warnings": ["Only those faces of NbO₂ that have small cells were tried, so it may have one of lower energy.", "Nothing tests how far the two crystals would react in time, or whether this interface could be grown. Other faces, endings or oxygen contents can give very different values."], "caution": "Some of these results are doubtful; see the notes after them.", "substrate": {"formula": "NbO2", "space_group": "I4_1/a", "lattice_lengths_A": [13.685, 13.685, 5.986], "face": "(100)", "cells_in_the_ending": 1, "outer_planes_before_relaxing": "O₄, Nb₈O₈ at 1.5 Å, O₄ at 3.0 Å", "on_the_relaxed_bare_face": "each element's outermost atom lies at a depth of 0.0 Å for O and 1.1 Å for Nb", "hse06_gap_eV": 1.52, "r2scan_rvv10_gap_without_spin_orbit_coupling_eV": 0.72, "spin_orbit_coupling_included": true, "bare_ionisation_energy_eV": 4.89, "bare_electron_affinity_eV": 3.37}, "film": {"formula": "Nb2AlC", "space_group": "P6_3/mmc", "lattice_lengths_A": [3.097, 3.097, 13.922], "face": "(10-10)", "cells_in_the_ending": 1, "outer_planes_before_relaxing": "Al, Nb₂ at 0.9 Å, C₂ at 1.8 Å, Nb₂Al at 2.7 Å", "on_the_relaxed_bare_face": "each element's outermost atom lies at a depth of 0.0 Å for Al, 0.9 Å for Nb and 1.5 Å for C", "note": "The lattice lengths are the unstrained crystal's, and the bare levels the strained film's.", "bare_work_function_eV": 4.21}, "fit": "2 cells of Nb₂AlC(10-10) on 1 of NbO₂(100), with [1-210] along [001], in 81.9 Å² and 272 atoms; the film is strained by −1.7% and −3.4% in the plane and +1.9% along its normal", "values": {"electron_barrier_eV": 0.4, "hole_barrier_eV": 1.12, "work_of_separation_J_per_m2": 1.42, "shortest_distance_across_A": 1.93, "interface_dipole_eV": 0.44}, "standard_errors": {"electron_barrier_eV": 0.2, "hole_barrier_eV": 0.2, "interface_dipole_eV": 0.2}, "definitions": {"electron_barrier_eV": "The substrate's conduction edge less the Fermi level.", "hole_barrier_eV": "The Fermi level less the substrate's valence edge.", "work_of_separation_J_per_m2": "The energy to part the interface into two relaxed slabs, with the film still strained.", "shortest_distance_across_A": "The shortest distance between an atom of the substrate and one of the film.", "interface_dipole_eV": "How far joining raises the film's levels against the substrate's, from where a common vacuum level puts them.", "standard_errors": "Rough allowances for tied endings, a field in a slab, charge in r²SCAN's bands or a semimetal's gap on the k-mesh. They aren't statistical, and leave out the method's own error."}, "search": ["the learned potential PET-MAD, with D3's dispersion, relaxed 32 placings of 2 pairs of endings, and has a work of separation of 1.66 J/m² for this one", "NbO₂ ends, before relaxing and in one cell of its face, in O₄, Nb₈O₈ at 1.5 Å, O₄ at 3.0 Å", "Nb₂AlC ends, before relaxing and in one cell of its face, in Al, Nb₂ at 0.9 Å, C₂ at 1.8 Å, Nb₂Al at 2.7 Å"], "other_endings": ["in the same DFT with NbO₂ ending in another arrangement of the same planes, which ranks 0.02 J/m² behind: electron barrier 0.39 eV, hole barrier 1.13 eV, dipole +0.46 eV and work of separation 1.43 J/m², with a bare ionisation energy of 4.88 eV for NbO₂ and Nb–O nearest across (its joined cell's furthest atom, of O, moved 0.44 Å; less sure, for charge in r²SCAN's own bands and states deep in a bare slab's gap)", "another pair of endings ties with the first, in this ranking or in the potential's alone, so its values could have come first"], "bonding": "shortest distance across 1.93 Å (Nb–O, the film's atom first); contacts within 1.17 times their covalent radii and 0.7 Å of both atoms' shortest: Nb–O 4.9 per nm² at 1.93–2.07 Å, Al–Nb 4.9 per nm² at 2.89–3.33 Å", "structure": {"cell_A": [[5.986, 0.0, 0.0], [0.0, 13.685, 0.0], [0.0, 0.0, 56.0]], "symbols": "O O O O Nb Nb O O Nb Nb O O Nb Nb O O O O Nb Nb O O O O O O O O Nb Nb O O O O Nb Nb O O Nb Nb O O Nb Nb O O O O O O O O Nb Nb O O Nb Nb O O Nb Nb O O O O Nb Nb O O O O O O O O Nb Nb O O O O Nb Nb O O Nb Nb O O Nb Nb O O O O O O O O Nb Nb Nb Nb O O O O Nb Nb O O O O Nb Nb O O O O O O O O Nb Nb O O O O Nb Nb O O Nb Nb O O Nb Nb O O O O O O O O Nb Nb O O Nb Nb O O Nb Nb O O O O Nb Nb O O O O O O O O Nb Nb O O O O Nb Nb O O Nb Nb O O Nb Nb O O O O Al Nb Nb C C Nb Nb Al Nb Nb Al C C Nb Nb Al Nb Nb Al C C Nb Nb Al Nb Nb Al C C Nb Nb Al Nb Nb Al C C Nb Nb Al Al Nb Nb C C Nb Nb Al Nb Nb Al C C Nb Nb Al Nb Nb Al C C Nb Nb Al Nb Nb Al C C Nb Nb Al Nb Nb Al C C Nb Nb Al", "substrate_atoms": 192, "positions_from_the_learned_potential_A": [[5.25, 8.52, 7.11], [5.23, 1.68, 7.11], [2.24, 8.53, 7.13], [2.25, 1.69, 7.13], [5.43, 11.94, 8.62], [5.05, 5.1, 8.63], [3.69, 13.24, 8.28], [0.79, 6.4, 8.27], [0.74, 8.35, 8.32], [3.75, 1.51, 8.32], [0.77, 3.79, 8.32], [3.71, 10.64, 8.32], [3.75, 8.68, 8.27], [0.73, 1.84, 8.27], [3.69, 3.66, 8.22], [0.8, 10.5, 8.22], [0.8, 13.36, 8.17], [3.69, 6.52, 8.18], [2.39, 5.1, 8.8], [2.1, 11.94, 8.8], [2.24, 8.53, 9.74], [2.24, 1.68, 9.74], [5.23, 8.52, 9.72], [5.24, 1.67, 9.72], [4.97, 12.09, 10.41], [5.51, 5.25, 10.41], [2.31, 12.0, 10.61], [2.18, 5.16, 10.61], [2.05, 1.79, 11.77], [2.44, 8.63, 11.77], [3.7, 7.06, 11.8], [0.79, 0.22, 11.8], [0.73, 3.3, 11.83], [3.75, 10.14, 11.82], [0.54, 11.92, 11.82], [3.94, 5.08, 11.82], [3.75, 3.12, 11.76], [0.73, 9.96, 11.76], [3.86, 12.21, 12.02], [0.64, 5.37, 12.02], [0.78, 7.3, 11.83], [3.7, 0.45, 11.83], [5.1, 8.6, 12.0], [5.37, 1.76, 11.99], [2.25, 11.97, 13.26], [2.24, 5.13, 13.26], [5.19, 11.98, 13.42], [5.29, 5.13, 13.42], [2.3, 1.71, 13.76], [2.19, 8.55, 13.76], [5.23, 1.71, 13.92], [5.25, 8.56, 13.92], [2.42, 5.13, 15.17], [2.07, 11.97, 15.17], [0.73, 6.49, 15.29], [3.76, 13.33, 15.29], [3.59, 1.56, 15.3], [0.9, 8.4, 15.3], [3.75, 10.6, 15.3], [0.74, 3.75, 15.3], [0.93, 1.84, 15.3], [3.56, 8.68, 15.3], [0.7, 10.44, 15.3], [3.79, 3.6, 15.3], [3.81, 6.67, 15.31], [0.68, 13.52, 15.31], [5.39, 11.97, 15.45], [5.08, 5.13, 15.45], [5.22, 1.72, 16.65], [5.25, 8.56, 16.65], [2.31, 1.71, 16.84], [2.18, 8.55, 16.84], [2.18, 5.14, 17.18], [2.31, 11.98, 17.18], [5.25, 5.13, 17.37], [5.22, 11.97, 17.37], [5.08, 8.56, 18.57], [5.39, 1.72, 18.57], [0.68, 0.17, 18.72], [3.81, 7.01, 18.72], [3.79, 10.09, 18.72], [0.7, 3.25, 18.72], [3.56, 5.0, 18.72], [0.93, 11.84, 18.72], [0.74, 9.93, 18.73], [3.75, 3.09, 18.73], [0.9, 5.28, 18.73], [3.59, 12.12, 18.73], [3.76, 0.36, 18.73], [0.73, 7.2, 18.73], [2.07, 1.71, 18.85], [2.42, 8.55, 18.85], [5.25, 5.13, 20.1], [5.23, 11.97, 20.1], [2.19, 5.13, 20.26], [2.3, 11.98, 20.26], [5.29, 8.55, 20.61], [5.19, 1.71, 20.61], [2.24, 8.56, 20.76], [2.25, 1.71, 20.76], [5.42, 11.97, 22.01], [5.06, 5.13, 22.01], [0.59, 8.4, 22.14], [3.89, 1.56, 22.14], [3.73, 13.33, 22.14], [0.76, 6.49, 22.14], [0.76, 3.75, 22.14], [3.73, 10.6, 22.14], [3.92, 8.68, 22.14], [0.57, 1.84, 22.14], [3.69, 3.6, 22.14], [0.8, 10.44, 22.14], [0.81, 13.52, 22.15], [3.68, 6.67, 22.15], [2.4, 5.13, 22.29], [2.09, 11.97, 22.29], [2.23, 8.56, 23.5], [2.26, 1.72, 23.5], [5.3, 8.55, 23.69], [5.17, 1.71, 23.69], [5.17, 11.98, 24.02], [5.3, 5.14, 24.02], [2.26, 11.97, 24.21], [2.23, 5.13, 24.21], [2.09, 1.72, 25.42], [2.4, 8.56, 25.42], [3.68, 7.01, 25.56], [0.81, 0.17, 25.56], [0.8, 3.25, 25.56], [3.69, 10.09, 25.56], [0.57, 11.84, 25.57], [3.92, 5.0, 25.57], [3.73, 3.09, 25.57], [0.76, 9.93, 25.57], [3.89, 12.12, 25.57], [0.59, 5.28, 25.57], [0.76, 7.2, 25.57], [3.73, 0.36, 25.57], [5.06, 8.55, 25.7], [5.42, 1.71, 25.7], [2.25, 11.97, 26.94], [2.24, 5.13, 26.94], [5.19, 11.98, 27.1], [5.29, 5.13, 27.1], [2.3, 1.71, 27.45], [2.19, 8.55, 27.45], [5.23, 1.71, 27.61], [5.25, 8.56, 27.61], [2.43, 5.14, 28.86], [2.06, 11.93, 28.86], [0.72, 6.5, 28.97], [3.73, 13.31, 29.03], [3.58, 1.56, 29.03], [0.9, 8.41, 28.94], [3.77, 10.58, 28.94], [0.76, 3.78, 29.04], [0.92, 1.84, 29.0], [3.56, 8.67, 28.93], [0.67, 10.4, 28.99], [3.78, 3.6, 29.04], [3.82, 6.68, 28.94], [0.71, 13.48, 29.01], [5.39, 11.95, 29.13], [5.09, 5.13, 29.13], [5.27, 1.71, 30.36], [5.22, 8.55, 30.38], [2.22, 1.7, 30.54], [2.22, 8.54, 30.52], [2.23, 5.37, 30.86], [2.35, 11.76, 30.86], [5.23, 5.38, 31.07], [5.18, 11.76, 31.06], [5.16, 8.56, 32.22], [5.37, 1.73, 32.33], [0.71, 0.15, 32.17], [3.79, 7.2, 32.82], [3.79, 9.92, 32.83], [0.7, 3.3, 32.18], [3.61, 5.04, 32.4], [0.91, 11.92, 32.34], [0.69, 9.85, 32.71], [3.71, 3.14, 32.28], [0.92, 5.22, 32.39], [3.61, 12.09, 32.42], [3.72, 0.31, 32.3], [0.7, 7.29, 32.77], [2.05, 1.73, 32.55], [2.33, 8.56, 32.39], [5.24, 4.97, 33.76], [5.27, 12.13, 33.75], [2.22, 4.96, 33.91], [2.18, 12.14, 33.89], [0.72, 8.54, 48.89], [5.22, 10.82, 48.15], [5.22, 6.26, 48.15], [0.73, 4.93, 47.51], [0.72, 12.15, 47.51], [5.21, 13.22, 46.46], [5.22, 3.86, 46.45], [5.22, 8.54, 46.49], [3.72, 10.76, 45.6], [3.72, 6.33, 45.6], [3.72, 1.7, 45.45], [5.21, 5.1, 44.67], [5.22, 11.99, 44.67], [0.72, 13.21, 43.74], [0.73, 3.88, 43.74], [0.72, 8.54, 43.84], [5.22, 10.74, 42.88], [5.21, 6.35, 42.88], [5.21, 1.7, 42.84], [0.72, 5.12, 41.96], [0.73, 11.97, 41.96], [5.21, 13.2, 41.04], [5.22, 3.89, 41.03], [5.22, 8.54, 41.08], [3.72, 10.73, 40.17], [3.72, 6.36, 40.17], [3.71, 1.7, 40.12], [5.21, 5.14, 39.23], [5.21, 11.95, 39.24], [0.72, 13.2, 38.32], [0.73, 3.89, 38.32], [0.73, 8.54, 38.46], [5.21, 10.71, 37.48], [5.21, 6.38, 37.47], [5.22, 1.7, 37.46], [3.73, 5.24, 36.48], [3.73, 11.83, 36.48], [5.22, 12.96, 35.49], [5.22, 4.12, 35.49], [3.74, 1.69, 35.07], [3.72, 8.54, 48.89], [2.22, 10.82, 48.15], [2.22, 6.26, 48.15], [3.72, 4.93, 47.51], [3.72, 12.15, 47.51], [2.22, 13.22, 46.46], [2.22, 3.86, 46.45], [2.22, 8.54, 46.49], [0.73, 10.76, 45.6], [0.73, 6.33, 45.6], [0.73, 1.7, 45.45], [2.22, 5.1, 44.67], [2.22, 11.99, 44.67], [3.72, 13.21, 43.74], [3.72, 3.88, 43.74], [3.72, 8.54, 43.84], [2.22, 10.74, 42.88], [2.22, 6.35, 42.88], [2.22, 1.7, 42.84], [3.72, 5.12, 41.96], [3.72, 11.97, 41.96], [2.22, 13.2, 41.04], [2.22, 3.89, 41.03], [2.22, 8.54, 41.08], [0.73, 10.73, 40.17], [0.73, 6.36, 40.17], [0.73, 1.7, 40.13], [2.22, 5.13, 39.23], [2.22, 11.96, 39.24], [3.72, 13.2, 38.32], [3.72, 3.89, 38.32], [3.72, 8.54, 38.46], [2.22, 10.71, 37.48], [2.22, 6.38, 37.47], [2.21, 1.7, 37.47], [0.72, 5.24, 36.49], [0.72, 11.84, 36.5], [2.22, 13.07, 35.64], [2.23, 4.0, 35.64], [0.67, 1.69, 35.05]], "relaxed_positions_A": [[5.25, 8.52, 7.11], [5.23, 1.68, 7.11], [2.24, 8.53, 7.13], [2.25, 1.69, 7.13], [5.43, 11.94, 8.62], [5.05, 5.1, 8.63], [3.69, 13.24, 8.28], [0.79, 6.4, 8.27], [0.74, 8.35, 8.32], [3.75, 1.51, 8.32], [0.77, 3.79, 8.32], [3.71, 10.64, 8.32], [3.75, 8.68, 8.27], [0.73, 1.84, 8.27], [3.69, 3.66, 8.22], [0.8, 10.5, 8.22], [0.8, 13.36, 8.17], [3.69, 6.52, 8.18], [2.39, 5.1, 8.8], [2.1, 11.94, 8.8], [2.24, 8.53, 9.74], [2.24, 1.68, 9.74], [5.23, 8.52, 9.72], [5.24, 1.67, 9.72], [4.97, 12.09, 10.41], [5.51, 5.25, 10.41], [2.31, 12.0, 10.61], [2.18, 5.16, 10.61], [2.05, 1.79, 11.77], [2.44, 8.63, 11.77], [3.7, 7.06, 11.8], [0.79, 0.22, 11.8], [0.73, 3.3, 11.83], [3.75, 10.14, 11.82], [0.54, 11.92, 11.82], [3.94, 5.08, 11.82], [3.75, 3.12, 11.76], [0.73, 9.96, 11.76], [3.86, 12.21, 12.02], [0.64, 5.37, 12.02], [0.78, 7.3, 11.83], [3.7, 0.45, 11.83], [5.1, 8.6, 12.0], [5.37, 1.76, 11.99], [2.25, 11.97, 13.26], [2.24, 5.13, 13.26], [5.19, 11.98, 13.42], [5.29, 5.13, 13.42], [2.3, 1.71, 13.76], [2.19, 8.55, 13.76], [5.23, 1.71, 13.92], [5.25, 8.56, 13.92], [2.42, 5.13, 15.17], [2.07, 11.97, 15.17], [0.73, 6.49, 15.29], [3.76, 13.33, 15.29], [3.59, 1.56, 15.3], [0.9, 8.4, 15.3], [3.75, 10.6, 15.3], [0.74, 3.75, 15.3], [0.93, 1.84, 15.3], [3.56, 8.68, 15.3], [0.7, 10.44, 15.3], [3.79, 3.6, 15.3], [3.81, 6.67, 15.31], [0.68, 13.52, 15.31], [5.39, 11.97, 15.45], [5.08, 5.13, 15.45], [5.22, 1.72, 16.65], [5.25, 8.56, 16.65], [2.31, 1.71, 16.84], [2.18, 8.55, 16.84], [2.18, 5.14, 17.18], [2.31, 11.98, 17.18], [5.25, 5.13, 17.37], [5.22, 11.97, 17.37], [5.08, 8.56, 18.57], [5.39, 1.72, 18.57], [0.68, 0.17, 18.72], [3.81, 7.01, 18.72], [3.79, 10.09, 18.72], [0.7, 3.25, 18.72], [3.56, 5.0, 18.72], [0.93, 11.84, 18.72], [0.74, 9.93, 18.73], [3.75, 3.09, 18.73], [0.9, 5.28, 18.73], [3.59, 12.12, 18.73], [3.76, 0.36, 18.73], [0.73, 7.2, 18.73], [2.07, 1.71, 18.85], [2.42, 8.55, 18.85], [5.25, 5.13, 20.1], [5.23, 11.97, 20.1], [2.19, 5.13, 20.26], [2.3, 11.98, 20.26], [5.29, 8.55, 20.61], [5.19, 1.71, 20.61], [2.24, 8.56, 20.76], [2.25, 1.71, 20.76], [5.42, 11.97, 22.01], [5.06, 5.13, 22.01], [0.59, 8.4, 22.14], [3.89, 1.56, 22.14], [3.73, 13.33, 22.14], [0.76, 6.49, 22.14], [0.76, 3.75, 22.14], [3.73, 10.6, 22.14], [3.92, 8.68, 22.14], [0.57, 1.84, 22.14], [3.69, 3.6, 22.14], [0.8, 10.44, 22.14], [0.81, 13.52, 22.15], [3.68, 6.67, 22.15], [2.4, 5.13, 22.29], [2.09, 11.97, 22.29], [2.23, 8.56, 23.5], [2.26, 1.72, 23.5], [5.3, 8.55, 23.69], [5.17, 1.71, 23.69], [5.17, 11.98, 24.02], [5.3, 5.14, 24.02], [2.26, 11.97, 24.21], [2.23, 5.13, 24.21], [2.09, 1.72, 25.42], [2.4, 8.56, 25.42], [3.68, 7.01, 25.56], [0.81, 0.17, 25.56], [0.8, 3.25, 25.56], [3.69, 10.09, 25.56], [0.57, 11.84, 25.57], [3.92, 5.0, 25.57], [3.73, 3.09, 25.57], [0.76, 9.93, 25.57], [3.89, 12.12, 25.57], [0.59, 5.28, 25.57], [0.76, 7.2, 25.57], [3.73, 0.36, 25.57], [5.06, 8.55, 25.7], [5.42, 1.71, 25.7], [2.25, 11.97, 26.94], [2.24, 5.13, 26.94], [5.19, 11.98, 27.1], [5.29, 5.13, 27.1], [2.3, 1.71, 27.45], [2.19, 8.55, 27.45], [5.23, 1.71, 27.61], [5.25, 8.56, 27.61], [2.41, 5.16, 28.87], [2.07, 11.94, 28.88], [0.7, 6.52, 28.96], [3.74, 13.32, 29.03], [3.57, 1.57, 29.0], [0.9, 8.42, 28.95], [3.78, 10.57, 28.94], [0.75, 3.79, 29.03], [0.92, 1.85, 28.96], [3.56, 8.67, 28.94], [0.65, 10.41, 29.01], [3.76, 3.61, 29.05], [3.84, 6.69, 28.95], [0.72, 13.5, 29.01], [5.39, 11.97, 29.14], [5.08, 5.14, 29.14], [5.28, 1.71, 30.33], [5.21, 8.54, 30.39], [2.2, 1.71, 30.51], [2.22, 8.54, 30.54], [2.19, 5.35, 30.88], [2.36, 11.8, 30.88], [5.24, 5.32, 31.08], [5.16, 11.81, 31.08], [5.11, 8.56, 32.23], [5.34, 1.73, 32.24], [0.66, 0.14, 32.19], [3.78, 7.15, 32.8], [3.77, 9.97, 32.81], [0.67, 3.31, 32.2], [3.59, 5.04, 32.41], [0.89, 11.91, 32.38], [0.72, 9.87, 32.63], [3.7, 3.14, 32.32], [0.91, 5.24, 32.45], [3.59, 12.11, 32.45], [3.71, 0.33, 32.36], [0.71, 7.28, 32.71], [1.99, 1.73, 32.55], [2.36, 8.56, 32.4], [5.24, 4.97, 33.78], [5.27, 12.13, 33.77], [2.24, 4.99, 33.95], [2.17, 12.1, 33.93], [0.73, 8.52, 49.04], [5.22, 10.8, 48.3], [5.22, 6.24, 48.3], [0.73, 4.91, 47.66], [0.73, 12.13, 47.66], [5.22, 13.2, 46.6], [5.22, 3.84, 46.59], [5.22, 8.52, 46.64], [3.72, 10.75, 45.74], [3.72, 6.31, 45.75], [3.72, 1.68, 45.59], [5.22, 5.08, 44.81], [5.22, 11.98, 44.81], [0.73, 13.19, 43.88], [0.73, 3.86, 43.88], [0.73, 8.53, 43.98], [5.22, 10.72, 43.02], [5.22, 6.34, 43.02], [5.22, 1.68, 42.98], [0.73, 5.11, 42.1], [0.73, 11.95, 42.1], [5.22, 13.18, 41.18], [5.22, 3.87, 41.18], [5.22, 8.53, 41.22], [3.72, 10.71, 40.32], [3.72, 6.35, 40.32], [3.73, 1.68, 40.22], [5.22, 5.12, 39.37], [5.22, 11.93, 39.37], [0.73, 13.17, 38.44], [0.73, 3.88, 38.43], [0.73, 8.53, 38.54], [5.22, 10.71, 37.61], [5.22, 6.35, 37.61], [5.22, 1.68, 37.52], [3.73, 5.25, 36.6], [3.72, 11.8, 36.59], [5.21, 12.9, 35.54], [5.22, 4.16, 35.53], [3.72, 1.69, 35.14], [3.72, 8.52, 49.04], [2.23, 10.8, 48.3], [2.23, 6.24, 48.3], [3.72, 4.91, 47.66], [3.72, 12.13, 47.66], [2.23, 13.2, 46.6], [2.23, 3.84, 46.59], [2.23, 8.52, 46.64], [0.73, 10.75, 45.74], [0.73, 6.31, 45.75], [0.73, 1.68, 45.59], [2.23, 5.08, 44.81], [2.23, 11.98, 44.81], [3.72, 13.19, 43.88], [3.72, 3.86, 43.88], [3.72, 8.53, 43.98], [2.23, 10.72, 43.02], [2.22, 6.34, 43.02], [2.23, 1.68, 42.98], [3.72, 5.11, 42.1], [3.72, 11.95, 42.1], [2.22, 13.18, 41.18], [2.23, 3.87, 41.18], [2.23, 8.53, 41.22], [0.73, 10.71, 40.32], [0.73, 6.35, 40.32], [0.73, 1.68, 40.23], [2.23, 5.12, 39.36], [2.23, 11.94, 39.36], [3.72, 13.17, 38.43], [3.72, 3.89, 38.43], [3.72, 8.53, 38.55], [2.23, 10.7, 37.6], [2.23, 6.36, 37.6], [2.22, 1.68, 37.55], [0.72, 5.24, 36.61], [0.72, 11.82, 36.6], [2.22, 13.06, 35.77], [2.23, 4.0, 35.77], [0.65, 1.69, 35.11]], "largest_force_eV_per_A": 0.063}, "notes_on_the_results": {"warnings": ["Alone, the slab of NbO₂ has states deep in its gap, as a face that isn't fully reconstructed does. Its bare levels, the dipole and the work may therefore be far from a real surface's, and so may the line-up where the crystals hardly bond.", "The Fermi level has reached r²SCAN's own conduction band, whose carriers hold it back, so the barriers are less sure. The edges are read just behind the relaxed atoms."]}, "run_times": ["structure search with the learned potential PET-MAD and D3 (272 atoms): 749 s on 16 vCPUs (AMD EPYC).", "r²SCAN+rVV10 potentials and edges of a bulk crystal in our DFT code (48 atoms): 22 s on 16 vCPUs (AMD EPYC).", "HSE06 band edges of a bulk crystal in our DFT code (48 atoms): 22 s on 60 vCPUs (AMD EPYC).", "r²SCAN+rVV10 relaxation of a slab in our DFT code, 6 runs (80 to 272 atoms): 135 to 3,907 s each on 16 vCPUs (Intel Xeon).", "r²SCAN+rVV10 single point of a slab in our DFT code, 2 runs (272 atoms): 338 to 501 s each on 60 vCPUs (Intel Xeon).", "r²SCAN+rVV10 single point of a slab in our DFT code, 3 runs (80 to 192 atoms): 101 to 590 s each on 16 vCPUs (Intel Xeon)."]}